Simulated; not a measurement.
{"formula": "BaRuOF4", "space_group": "Pbcm", "property": "orbital make-up of the electronic states", "method": {"name": "r²SCAN, with Löwdin's projections of the states", "program": "our DFT code", "known_error": "In our tests on 61 crystals, our DFT code and VASP agreed within 0.05 eV on a centre and 1 point on a share nine times in ten, but another choice of orbitals often changes a share by 10 to 60% of itself, and typically moves a centre by 0.1 eV, or by 0.3 for an early metal's d and 0.7 for a metal's p."}, "notes": ["Our DFT code projects the states on free atoms' orbitals, made orthogonal by Löwdin's method, and our own script averages over energy, so counts and shares are approximate.", "A shell's centre is the mean energy of the middle 80% of its filled states, over all its element's atoms, and its marks are the means around their 10% and 90% points. Its count includes its share of the bonds, so a formally empty shell has one too.", "What a shell has below the lowest energy that is counted, as in the 2s bands of N, O and F, is left out, so its count can be short.", "Energies are from the valence-band top, and states are counted down to −12 eV, or −17 for Ba 5p. A shell may have gaps between its marks, so its centre is a mean and needn't be a level. Weight in a distant band can pull a mark far out, and the centre too.", "The shares of the highest filled and the lowest empty state are means over any states that are degenerate with them. Those within 0.3 eV can differ, since a flatter band nearby can outweigh that state.", "The rest of the states lies in shells that aren't named, such as most elements' outer s, or in no orbital, as between the atoms. Most metals' empty p shells aren't projected on, so their neighbours' counts and shares take in part of that weight.", "The empty d shell of Ba is projected on for the shares, and not for the counts.", "The d shell of Ba is wide enough to take in part of the neighbours' states, so its weight in the filled states can be too high.", "These states are calculated without spin–orbit coupling, which would split Ba 5p.", "The remaining notes are on the crystal's structure and ground state.", "r²SCAN can choose the wrong magnetic order, or give one to a crystal that really has none."], "caution": "The crystal's structure or ground state is in some doubt; see the notes after the results.", "structure": {"cell": {"a": 5.092, "b": 13.908, "c": 5.58}, "sites": [["Ba", "4d", 0.2372, 0.0922, 0.25], ["Ru", "4d", 0.1803, 0.8244, 0.25], ["O", "4c", 0.9584, 0.25, 0], ["F", "4d", 0.1254, 0.413, 0.25], ["F", "4d", 0.4909, 0.2559, 0.25], ["F", "8e", 0.3161, 0.5804, 0.5079]], "relaxed_in": "r²SCAN", "starting_structure": "a guess, made by putting other elements into another crystal's structure, and relaxing or resizing it with learned potentials"}, "values": {"filled_shells": {"Ba 5p": {"electrons_per_atom": 5.9, "centre_eV": -11.79, "lower_mark_eV": -11.9, "upper_mark_eV": -10.7}, "Ru 4d": {"electrons_per_atom": 5.8, "centre_eV": -3.67, "lower_mark_eV": -7.2, "upper_mark_eV": -0.2}, "O 2p": {"electrons_per_atom": 4.8, "centre_eV": -4.77, "lower_mark_eV": -7.3, "upper_mark_eV": -2.0}, "F 2p": {"electrons_per_atom": 5.7, "centre_eV": -4.84, "lower_mark_eV": -6.6, "upper_mark_eV": -3.6}}, "shares_within_0.3_eV_of_the_valence_band_top_percent": {"Ru 4d": 74, "F 2p": 14, "O 2p": 10, "Ba 5d": 1, "the rest": 2}, "shares_within_0.3_eV_of_the_conduction_band_bottom_percent": {"Ru 4d": 70, "O 2p": 14, "F 2p": 13, "Ba 5d": 1, "the rest": 2}, "shares_of_the_highest_filled_state_percent": {"Ru 4d": 72, "F 2p": 13, "O 2p": 13, "the rest": 2}, "shares_of_the_lowest_empty_state_percent": {"Ru 4d": 73, "F 2p": 12, "O 2p": 11, "Ba 5d": 2, "the rest": 2}}, "ground_state": {"method": "r²SCAN", "program": "our DFT code", "energy_above_hull_meV_per_atom": 7, "magnetic_order": "antiferromagnetic"}, "notes_on_the_results": {"notes": ["The highest energy at which Ba 5p holds most of the states is −11.63 eV, and the next band begins 4.00 eV above that.", "The remaining notes are on the crystal's structure and ground state.", "In its magnetic order, a distortion strains the crystal by up to 0.5% and shifts atoms by up to 0.02 Å, which is averaged out in the structure that is given.", "Without a U, the gap in r²SCAN of a compound with moments on an open d shell can be several times too narrow.", "The ground state leaves out spin–orbit coupling, which is strong on Ru, and can change or remove the moments, and with them the order and any gap."]}, "run_times": {"this_property": ["Our DFT code, r²SCAN single point with density of states, 2 runs (56 atoms, 54 k-points, 220-point k-mesh for the density of states, spin-polarised): 5.1 to 6.0 min each on 16 vCPUs (AMD EPYC).", "Of these, the runs added for the analysis of the shells (methods run: r²SCAN) used 95 vCPU-minutes.", "Of these, the runs added for the analysis of the band edges (methods run: r²SCAN) used 82 vCPU-minutes.", "A calculation may also rest on runs that weren't added for it."]}}